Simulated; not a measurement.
{"formula": "RaF4", "space_group": "R-3m", "property": "electric field gradients and quadrupole couplings", "method": {"name": "r²SCAN", "program": "dft", "known_error": "In our tests on 74 crystals, 83 quadrupole couplings of various elements lay typically 10% from the measured ones, and within 25% four times in five, though small ones can be far off."}, "notes": ["The gradients are for atoms at rest. Vzz is the tensor's principal value of largest size. A site's number counts its element's sites in the structure's order.", "We haven't compared a gradient at Ra with measurement, so the known error doesn't cover it.", "The values leave out spin–orbit coupling.", "The remaining notes are on the crystal's structure and ground state.", "Nearly all the compounds of Ra from which the hull is built are copies of like elements' compounds, so a missing competing phase is likelier than usual.", "The gap of a halide in r²SCAN is typically 25 to 35% too narrow, by our tests."], "values": {"sites": {"Ra": {"Vzz_1e21_V_per_m2": 1.77, "asymmetry": 0.0}, "F1": {"Vzz_1e21_V_per_m2": 11.2, "asymmetry": 0.0, "Vzz_axis": "along c (towards a neighbouring F)"}, "F2": {"Vzz_1e21_V_per_m2": 46.7, "asymmetry": 0.0, "Vzz_axis": "along c (towards a neighbouring F)"}}}, "structure": {"cell": {"a": 4.819, "c": 11.241}, "sites": [["Ra", "3a", 0, 0, 0], ["F", "6c", 0, 0, 0.2455], ["F", "6c", 0, 0, 0.4284]], "relaxed_in": "r²SCAN", "starting_structure": "a guess, made by putting other elements into another crystal's structure, with its cell estimated from like compounds, by learned potentials and a fit to DFT's volumes"}, "ground_state": {"method": "r²SCAN", "program": "dft", "energy_above_hull_meV_per_atom": 0, "magnetic_order": "none"}, "notes_on_the_results": {"notes": ["By Löwdin's projections, F1's p orbital along the axis of Vzz holds 1.71 electrons, and the two across it 1.91 each on average; F2's p orbital along the axis of Vzz holds 1.22 electrons, and the two across it 1.96 each on average. These counts move charge from anions to cations, so they compare only between sites with like neighbours, and to about 0.03 electron. In our tests such counts followed large changes of a gradient, but not always those of about 10%.", "The remaining notes are on the crystal's structure and ground state.", "The crystal's relaxation began in space group P-1 with 10 atoms in the primitive cell, and ended within 0.03 Å of the higher symmetry of space group R-3m."]}, "run_times": {"this_property": ["r²SCAN single point with electric field gradients (5 atoms, 8×8×8 k-mesh): 7 s on 4 vCPUs (Intel Xeon).", "r²SCAN single point (5 atoms, 8×8×8 k-mesh): 9 s on 4 vCPUs (Intel Xeon).", "Together these used 64 vCPU-seconds."]}}